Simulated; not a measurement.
{"formula": "AgSeO4", "space_group": "Pnma", "property": "band gap", "method": {"name": "HSE06, without phonons or spin–orbit coupling", "program": "dft", "known_error": "We have no test on such magnets, and in our tests on 44 magnetic insulators of 3d metals HSE06 missed the measured gap by 0.7 eV on average."}, "notes": ["Coordinates of k are in the reciprocal axes of the conventional cell.", "The remaining notes are on the crystal's structure and ground state.", "r²SCAN can choose the wrong magnetic order, or give one to a crystal that really has none."], "caution": "The crystal's structure or ground state is in some doubt; see the notes after the results.", "values": {"band_gap_eV": 2.03, "gap_type": "indirect", "valence_top_at": "Γ", "conduction_bottom_at": "zone-boundary point k = (0, 0.5, 0)", "least_direct_gap_eV": 2.14, "least_direct_gap_at": "Γ", "sizes_of_the_largest_moments_within_atomic_spheres_μB": {"Ag": 0.55}}, "structure": {"cell": {"a": 9.139, "b": 7.383, "c": 5.261}, "sites": [["Ag", "4a", 0, 0, 0], ["Se", "4c", 0.1892, 0.25, 0.4499], ["O", "4c", 0.1296, 0.25, 0.7395], ["O", "4c", 0.3762, 0.25, 0.4394], ["O", "8d", 0.1454, 0.0603, 0.3023]], "relaxed_in": "r²SCAN", "starting_structure": "a guess, made by putting other elements into another crystal's structure, and relaxing or resizing it with learned potentials"}, "ground_state": {"method": "r²SCAN", "program": "dft", "energy_above_hull_meV_per_atom": 20, "band_gap_eV": 0.5, "magnetic_order": "antiferromagnetic"}, "notes_on_the_results": {"notes": ["The remaining notes are on the crystal's structure and ground state.", "Learned potentials relaxed some other structures of this formula and put them higher, and DFT didn't calculate them, so one may still be lower."]}, "run_times": {"this_property": ["HSE06 single point with band energies (24 atoms, 24 k-points, bands at 8 k-points, spin-polarised): 75 s on 16 vCPUs (AMD EPYC)."]}}